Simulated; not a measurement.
{"subject": "Diffusion of O along the Σ13 (431)[-111] symmetric tilt boundary of Cu (fcc)", "series": ["Solutes and the host's own atoms diffusing along the Σ13 (431)[-111] symmetric tilt boundary of Cu (fcc), in which the moving element changes", "Diffusion of O along grain boundaries of Cu (fcc), in which the boundary changes", "Diffusion of O along the Σ13 (431)[-111] symmetric tilt boundary of metals, in which the host changes"], "method": "Plane-wave PAW r²SCAN, at a cutoff of 540 eV, with no spin–orbit coupling, zero-point energy, tunnelling or entropy. The periodic cell has 204 sites and one defect, 9.8 Å from its images. Its size is fixed, as are the atoms at its second boundary, 12.2 Å away. The perfect crystal's cell has 108 sites, and meshes that are about as dense. A learned potential proposed the defect's forms and the hops between them, some of several atoms at once, within about 4.5 Å of the boundary. An optimiser of ours then relaxed on r²SCAN's forces the forms that might be lowest, and the forms and saddles of the lowest routes, aiming at 0.03 eV/Å, on 4 k-points and with a Gaussian smearing of 0.25 eV. Those runs had no spin. Hops in which atoms pass from site to site in a ring round the cell were left out. Each relaxed hop was traced from end to end, in steps that move no atom by more than about 1 Å, so a short one may have no points but its ends and its top. No frequencies were calculated. Each energy is a single point on 25 k-points, with a search for lower electronic states, extrapolated from a smearing of 0.15 eV. There the program solves a few k-points and interpolates to the rest, and the search's trials take a coarser mesh. The other methods are such single points on r²SCAN's deciding structures, on 25 k-points, scaled to their own volume of Cu: PBEsol (510 eV, lengths × 0.9964) and RPBE (510 eV, lengths × 1.0269). Lengths, charges and moments are r²SCAN's. A route is a chain of hops that carries O on without end, at least partly along the named direction, and its migration barrier is its highest point over that defect's lowest form. Each activation energy counts from the lowest state in its own cell, so where the boundary binds the mover it can have a higher one than the crystal and still carry more. An activation energy adds the cost of forming that defect from the lowest state of O in the same cell, with the host's atoms taken from or given to the perfect crystal. O was made to travel only as an interstitial.", "known_errors": "In random cases without a gap, a second search, twice as hard and on another potential, changed the easiest direction's value by 0.03 eV on average (2% of the mean value), and by over 0.1 eV in 4 of 32, and the other direction's by 0.02 eV on average (1% of the mean value), and by over 0.1 eV in 3 of 32. In tests, mostly of metals' grain boundaries, a new search in a cell of about twice the area changed the easiest direction's value by 0.15 eV on average (8% of the mean value), and by over 0.1 eV in 7 of 12, and the other direction's by 0.13 eV on average (6% of the mean value), and by over 0.1 eV in 3 of 11. One ordered boundary or interface at 0 K isn't a real one, which is more disordered and has many routes.", "lab_check": "This sort missed its lab check, of activation energies in metals. Differences between guests in one metal were off by 0.41 eV, or 148% of their measured size. Differences between metals' self-diffusion were off by 0.50 eV, or 54% of their measured size. Most guests' measurements are of the triple product, which includes segregation, and were compared with the route's top over the guest in the perfect crystal. The median of three of our higher-energy boundaries stood for a polycrystal. Each was taken in its easiest direction, though a real polycrystal needs the harder ones too.", "clean_boundary": {"method": "r²SCAN", "crystal": "fcc", "sigma": 13, "disorientation_deg": 27.8, "energy_J_m2": 0.94, "excess_volume_A": 0.28, "work_of_separation_J_m2": 2.81, "roomiest_hole_radius_A": 1.92, "roomiest_hole_radius_in_the_bulk_A": 1.79, "repeat_in_coincidence_cells": 1, "found_by": "A search of 692 trials on interatomic potentials, ranked by the learned PET-MAD, varied the grains' slide, the boundary's number of atoms and its repeat, at the crystal's composition. r²SCAN relaxed the lowest candidates, and this is the lowest of those that ended soundly, or the simplest that ties with it. Another form lies within 3% of its energy."}, "in_the_perfect_crystal": [{"defect": "O on a site", "searched": {"PET-MAD": {"starts": 5, "forms": 1}, "r²SCAN": {"forms": 1}}, "forms": [{"form": "A", "O": {"neighbours_A": {"Cu": [2.0, 2.0, 2.0, 2.0]}, "next_atom_beyond_those_A": 2.66, "Voronoi_volume_A3": 10.8, "from_the_nearest_Cu_site_A": 0.98, "Bader_charge_e": -1.06}, "over_the_lowest_form_eV": {"r²SCAN": 0.0}}], "lowest_form_over_the_lowest_state_of_O_here_eV": {"r²SCAN": 0.28, "PBEsol": 0.25, "RPBE": 0.21}}, {"defect": "O as an interstitial", "searched": {"PET-MAD": {"starts": 23, "forms": 2, "paths": 8}, "r²SCAN": {"forms": 2, "paths": 1}}, "forms": [{"form": "A", "O": {"neighbours_A": {"Cu": [1.96, 1.96, 1.96, 1.97, 1.97, 1.97]}, "next_atom_beyond_those_A": 3.13, "Voronoi_volume_A3": 7.6, "Bader_charge_e": -1.17}, "over_the_lowest_form_eV": {"r²SCAN": 0.0}}, {"form": "B", "O": {"neighbours_A": {"Cu": [1.85, 1.85, 1.85, 1.85]}, "next_atom_beyond_those_A": 2.99, "Voronoi_volume_A3": 9.1, "Bader_charge_e": -1.09}, "over_the_lowest_form_eV": {"r²SCAN": 0.46}}], "lowest_form_over_the_lowest_state_of_O_here_eV": {"r²SCAN": 0.0, "PBEsol": 0.0, "RPBE": 0.0}, "main_hops": [{"hop": 1, "between_forms": ["A", "B"], "atoms_that_move_A": [["O", 1.54]], "O_at_the_top": {"neighbours_A": {"Cu": [1.84, 1.84, 1.85, 2.1]}, "next_atom_beyond_those_A": 2.49, "Voronoi_volume_A3": 8.6, "Bader_charge_e": -1.1}, "top_over_its_two_ends_eV": {"r²SCAN": [0.59, 0.14]}, "top_over_the_lowest_form_eV": {"r²SCAN": 0.59}}], "lowest_route_in_any_direction": {"hops_in_a_repeat": 2, "repeat_A": 2.53, "highest_hop": 1, "migration_barrier_eV": {"r²SCAN": 0.59, "PBEsol": 0.57, "RPBE": 0.47}}}], "at_the_boundary": [{"defect": "O on a site", "searched": {"PET-MAD": {"starts": 30, "forms": 17}, "r²SCAN": {"forms": 2}}, "forms": [{"form": "A", "O": {"height_A": 0.0, "neighbours_A": {"Cu": [1.97, 1.99, 2.01, 2.01, 2.26]}, "next_atom_beyond_those_A": 2.97, "Voronoi_volume_A3": 10.3, "from_the_nearest_Cu_site_A": 0.81, "Bader_charge_e": -1.1}, "over_the_lowest_form_eV": {"r²SCAN": 0.0}}], "lowest_form_over_the_lowest_state_of_O_here_eV": {"r²SCAN": 0.0, "PBEsol": 0.0, "RPBE": 0.0}}, {"defect": "O as an interstitial", "searched": {"PET-MAD": {"starts": 109, "forms": 33, "paths": 269}, "r²SCAN": {"forms": 8, "paths": 9, "further_tops_looked_at": 14}}, "forms": [{"form": "A", "O": {"height_A": 1.23, "neighbours_A": {"Cu": [1.94, 1.98, 2.01, 2.03, 2.25]}, "next_atom_beyond_those_A": 2.69, "Voronoi_volume_A3": 10.0, "Bader_charge_e": -1.09}, "over_the_lowest_form_eV": {"r²SCAN": 0.0}}, {"form": "B", "O": {"height_A": 1.07, "neighbours_A": {"Cu": [2.01, 2.03, 2.03, 2.03, 2.1, 2.25]}, "next_atom_beyond_those_A": 2.58, "Voronoi_volume_A3": 9.1, "Bader_charge_e": -1.12}, "over_the_lowest_form_eV": {"r²SCAN": 0.02}}, {"form": "C", "O": {"height_A": 0.03, "neighbours_A": {"Cu": [1.93, 1.98, 2.01, 2.03, 2.04]}, "next_atom_beyond_those_A": 2.85, "Voronoi_volume_A3": 9.7, "Bader_charge_e": -1.1}, "host_atoms_well_off_their_sites": 1, "over_the_lowest_form_eV": {"r²SCAN": 0.06}}, {"form": "D", "O": {"height_A": 1.24, "neighbours_A": {"Cu": [2.01, 2.02, 2.02, 2.08, 2.15, 2.28]}, "next_atom_beyond_those_A": 2.79, "Voronoi_volume_A3": 9.4, "Bader_charge_e": -1.09}, "over_the_lowest_form_eV": {"r²SCAN": 0.2}}, {"form": "E", "O": {"height_A": 0.02, "neighbours_A": {"Cu": [2.01, 2.05, 2.09, 2.09, 2.09, 2.16]}, "next_atom_beyond_those_A": 2.6, "Voronoi_volume_A3": 8.8, "Bader_charge_e": -1.11}, "over_the_lowest_form_eV": {"r²SCAN": 0.25}}, {"form": "F", "O": {"height_A": 1.18, "neighbours_A": {"Cu": [1.91, 1.92, 1.95, 2.02, 2.05]}, "next_atom_beyond_those_A": 2.89, "Voronoi_volume_A3": 9.4, "Bader_charge_e": -1.11}, "over_the_lowest_form_eV": {"r²SCAN": 0.28}}, {"form": "G", "O": {"height_A": 2.27, "neighbours_A": {"Cu": [1.95, 1.98, 1.98, 2.06, 2.07]}, "next_atom_beyond_those_A": 2.66, "Voronoi_volume_A3": 9.3, "Bader_charge_e": -1.12}, "host_atoms_well_off_their_sites": 1, "over_the_lowest_form_eV": {"r²SCAN": 0.33}}, {"form": "H", "O": {"height_A": 1.19, "neighbours_A": {"Cu": [1.94, 1.95, 1.97, 2.01, 2.07]}, "next_atom_beyond_those_A": 2.83, "Voronoi_volume_A3": 9.4, "Bader_charge_e": -1.11}, "host_atoms_well_off_their_sites": 2, "over_the_lowest_form_eV": {"r²SCAN": 0.79}}], "lowest_form_over_the_lowest_state_of_O_here_eV": {"r²SCAN": 0.16, "PBEsol": 0.14, "RPBE": 0.15}, "main_hops": [{"hop": 1, "between_forms": ["A", "D"], "atoms_that_move_A": [["O", 1.37]], "O_at_the_top": {"height_A": 1.28, "neighbours_A": {"Cu": [1.97, 1.98, 1.98]}, "next_atom_beyond_those_A": 2.26, "Voronoi_volume_A3": 9.8, "Bader_charge_e": -1.09}, "top_over_its_two_ends_eV": {"r²SCAN": [0.23, 0.03]}, "top_over_the_lowest_form_eV": {"r²SCAN": 0.23}}, {"hop": 2, "between_forms": ["C", "E"], "atoms_that_move_A": [["O", 0.89]], "O_at_the_top": {"height_A": 0.02, "neighbours_A": {"Cu": [2.01, 2.05, 2.09, 2.09, 2.09, 2.16]}, "next_atom_beyond_those_A": 2.6, "Voronoi_volume_A3": 8.8, "Bader_charge_e": -1.11}, "top": "Its higher end, as no barrier was found between the two.", "top_over_its_two_ends_eV": {"r²SCAN": [0.18, 0.0]}, "top_over_the_lowest_form_eV": {"r²SCAN": 0.25}}, {"hop": 3, "between_forms": ["A", "C"], "atoms_that_move_A": [["O", 1.65]], "O_at_the_top": {"height_A": 0.63, "neighbours_A": {"Cu": [1.88, 1.9, 1.92]}, "next_atom_beyond_those_A": 2.45, "Voronoi_volume_A3": 10.8, "Bader_charge_e": -1.06}, "top_over_its_two_ends_eV": {"r²SCAN": [0.36, 0.3]}, "top_over_the_lowest_form_eV": {"r²SCAN": 0.36}}, {"hop": 4, "between_forms": ["F", "B"], "atoms_that_move_A": [["O", 1.55]], "O_at_the_top": {"height_A": 1.23, "neighbours_A": {"Cu": [1.91, 1.93, 1.99, 2.08, 2.24, 2.34]}, "next_atom_beyond_those_A": 2.76, "Voronoi_volume_A3": 9.2, "Bader_charge_e": -1.12}, "top_over_its_two_ends_eV": {"r²SCAN": [0.08, 0.34]}, "top_over_the_lowest_form_eV": {"r²SCAN": 0.36}}, {"hop": 5, "between_forms": ["E", "F"], "atoms_that_move_A": [["O", 1.76]], "O_at_the_top": {"height_A": 0.76, "neighbours_A": {"Cu": [1.91, 1.93, 1.93, 1.95, 2.24]}, "next_atom_beyond_those_A": 2.73, "Voronoi_volume_A3": 9.3, "Bader_charge_e": -1.11}, "top_over_its_two_ends_eV": {"r²SCAN": [0.21, 0.18]}, "top_over_the_lowest_form_eV": {"r²SCAN": 0.46}}, {"hop": 6, "between_forms": ["A", "G"], "atoms_that_move_A": [["O", 1.72], ["Cu", 0.94]], "O_at_the_top": {"height_A": 1.87, "neighbours_A": {"Cu": [1.86, 1.87, 1.89]}, "next_atom_beyond_those_A": 2.6, "Voronoi_volume_A3": 10.7, "Bader_charge_e": -1.07}, "top_over_its_two_ends_eV": {"r²SCAN": [0.62, 0.29]}, "top_over_the_lowest_form_eV": {"r²SCAN": 0.62}}, {"hop": 7, "between_forms": ["H", "D"], "atoms_that_move_A": [["O", 2.36], ["Cu", 1.16]], "O_at_the_top": {"height_A": 1.31, "neighbours_A": {"Cu": [1.95, 1.95, 1.98, 2.0]}, "next_atom_beyond_those_A": 2.36, "Voronoi_volume_A3": 9.3, "Bader_charge_e": -1.1}, "top_over_its_two_ends_eV": {"r²SCAN": [0.06, 0.65]}, "top_over_the_lowest_form_eV": {"r²SCAN": 0.85}}, {"hop": 8, "between_forms": ["H", "G"], "atoms_that_move_A": [["O", 1.57], ["Cu", 1.09], ["Cu", 0.98]], "O_at_the_top": {"height_A": 1.35, "neighbours_A": {"Cu": [1.89, 1.91, 1.92, 1.94]}, "next_atom_beyond_those_A": 2.46, "Voronoi_volume_A3": 9.5, "Bader_charge_e": -1.1}, "top_over_its_two_ends_eV": {"r²SCAN": [0.08, 0.54]}, "top_over_the_lowest_form_eV": {"r²SCAN": 0.87}}], "lowest_route_along_[-111]": {"hops_in_a_repeat": 5, "repeat_A": {"[-111]": 6.19, "[2-57]": 0.0}, "highest_hop": 5, "migration_barrier_eV": {"r²SCAN": 0.46, "PBEsol": 0.49, "RPBE": 0.39}}, "lowest_route_along_[2-57]": {"hops_in_a_repeat": 4, "repeat_A": {"[-111]": 2.06, "[2-57]": 5.26}, "highest_hop": 8, "migration_barrier_eV": {"r²SCAN": 0.87, "PBEsol": 0.93, "RPBE": 0.74}}}], "result": {"in the perfect crystal": {"carried_in_r²SCAN_by": "O as an interstitial", "activation_energy_eV": {"r²SCAN": 0.59, "PBEsol": 0.57, "RPBE": 0.47}}, "along [-111]": {"carried_in_r²SCAN_by": "O as an interstitial", "activation_energy_eV": {"r²SCAN": 0.62, "PBEsol": 0.63, "RPBE": 0.54}}, "along [2-57]": {"carried_in_r²SCAN_by": "O as an interstitial", "activation_energy_eV": {"r²SCAN": 1.02, "PBEsol": 1.08, "RPBE": 0.89}}, "segregation_energy_eV_negative_if_bound": {"r²SCAN": -1.21, "PBEsol": -1.24, "RPBE": -1.05}, "easiest_top_over_the_lowest_state_in_the_perfect_crystal_eV": {"r²SCAN": -0.6, "PBEsol": -0.61, "RPBE": -0.52}, "easiest_direction_less_the_perfect_crystal_eV": {"r²SCAN": 0.02, "PBEsol": 0.06, "RPBE": 0.07}, "agreement": "In PBEsol and RPBE the activation energy is higher along the boundary. In r²SCAN the difference is within 0.05 eV of zero. They span 0.05 eV, or 71% of the largest.", "with_the_segregation_energy_counted": {"about": "That difference plus the segregation energy is the change in the activation energy of the flux of O, while it's dilute and in equilibrium with the perfect crystal. A strongly bound one soon fills its sites, and then gains less.", "easiest_direction_less_the_perfect_crystal_eV": {"r²SCAN": -1.19, "PBEsol": -1.19, "RPBE": -0.98}, "agreement": "The methods agree on the sign. In r²SCAN, PBEsol and RPBE that flux has a lower activation energy along the boundary. They span 0.21 eV, or 18% of the largest."}, "log10_rates": {"about": "The common logarithm of (kT/h) exp(−E/kT), per second, with that activation energy as E. The prefactor is assumed, and entropies and correlation are left out, so it may be off by a few powers of ten.", "at_100_C": {"easiest direction": {"r²SCAN": 4.5, "PBEsol": 4.4, "RPBE": 5.6, "spread": 1.2}, "perfect crystal": {"r²SCAN": 4.9, "PBEsol": 5.2, "RPBE": 6.5, "spread": 1.6}}, "at_400_C": {"easiest direction": {"r²SCAN": 8.5, "PBEsol": 8.4, "RPBE": 9.1, "spread": 0.7}, "perfect crystal": {"r²SCAN": 8.7, "PBEsol": 8.9, "RPBE": 9.6, "spread": 0.9}}}}, "structures": {"of": "O as an interstitial, at the boundary, relaxed in r²SCAN", "cell_A": [[8.2576, 5.2632, 0.0], [-2.0644, 10.5264, 0.0], [0.0, 0.0, 24.3957]], "boundary_at_z_A": 12.2, "symbols": "Cu Cu Cu Cu Cu Cu Cu Cu Cu Cu Cu Cu Cu Cu Cu Cu Cu Cu Cu Cu Cu Cu Cu Cu Cu Cu Cu Cu Cu Cu Cu Cu Cu Cu Cu Cu Cu Cu Cu Cu Cu Cu Cu Cu Cu Cu Cu Cu Cu Cu Cu Cu Cu Cu Cu Cu Cu Cu Cu Cu Cu Cu Cu Cu Cu Cu Cu Cu Cu Cu Cu Cu Cu Cu Cu Cu Cu Cu Cu Cu Cu Cu Cu Cu Cu Cu Cu Cu Cu Cu Cu Cu Cu Cu Cu Cu Cu Cu Cu Cu Cu Cu Cu Cu Cu Cu Cu Cu Cu Cu Cu Cu Cu Cu Cu Cu Cu Cu Cu Cu Cu Cu Cu Cu Cu Cu Cu Cu Cu Cu Cu Cu Cu Cu Cu Cu Cu Cu Cu Cu Cu Cu Cu Cu Cu Cu Cu Cu Cu Cu Cu Cu Cu Cu Cu Cu Cu Cu Cu Cu Cu Cu Cu Cu Cu Cu Cu Cu Cu Cu Cu Cu Cu Cu Cu Cu Cu Cu Cu Cu Cu Cu Cu Cu Cu Cu Cu Cu Cu Cu Cu Cu Cu Cu Cu Cu Cu Cu Cu Cu Cu Cu Cu Cu O", "lowest_form_A": [[6.18, 1.46, 0.0], [4.1, 2.84, 0.0], [1.8, 4.2, 0.0], [1.98, 0.0, 0.0], [4.14, 0.5, 1.17], [2.09, 2.03, 1.32], [6.15, 3.35, 1.59], [6.15, 3.35, 22.8], [2.09, 2.03, 23.08], [4.14, 0.5, 23.23], [8.25, 6.72, 0.0], [6.16, 8.1, 0.0], [3.86, 9.46, 0.0], [4.05, 5.27, 0.0], [6.21, 5.77, 1.17], [4.15, 7.3, 1.32], [8.21, 8.61, 1.59], [8.21, 8.61, 22.8], [4.15, 7.3, 23.08], [6.21, 5.77, 23.23], [10.31, 11.99, 0.0], [8.23, 13.37, 0.0], [5.92, 14.73, 0.0], [6.11, 10.53, 0.0], [8.27, 11.03, 1.17], [6.22, 12.56, 1.32], [10.28, 13.88, 1.59], [10.28, 13.88, 22.8], [6.22, 12.56, 23.08], [8.27, 11.03, 23.23], [4.13, 4.69, 2.21], [6.24, 0.89, 2.38], [4.14, 2.33, 2.75], [2.03, 3.74, 3.07], [6.21, 5.13, 3.51], [2.08, 1.32, 3.79], [6.2, 2.71, 4.13], [4.12, 4.11, 4.56], [6.21, 0.28, 4.84], [4.14, 1.7, 5.19], [2.06, 3.11, 5.56], [6.19, 4.51, 5.93], [2.07, 0.69, 6.24], [6.21, 2.09, 6.62], [4.12, 3.5, 6.98], [2.06, 4.92, 7.32], [4.14, 1.08, 7.6], [2.07, 2.48, 8.06], [6.17, 3.87, 8.39], [2.02, 0.07, 8.65], [6.19, 1.43, 9.05], [4.11, 2.86, 9.45], [2.02, 4.3, 9.78], [4.05, 0.46, 9.92], [2.12, 1.89, 10.67], [6.15, 3.21, 10.95], [4.09, 4.71, 11.03], [6.21, 5.32, 12.18], [2.02, 3.86, 12.2], [4.1, 2.48, 12.33], [6.2, 1.0, 12.85], [4.08, 4.82, 13.37], [6.16, 3.36, 13.6], [2.08, 1.97, 13.82], [4.14, 0.6, 14.4], [2.01, 4.4, 14.61], [4.11, 2.97, 14.98], [6.22, 1.56, 15.32], [2.06, 0.16, 15.73], [6.17, 3.98, 16.05], [2.06, 2.57, 16.36], [4.14, 1.16, 16.78], [2.06, 4.99, 17.07], [4.12, 3.57, 17.43], [6.2, 2.16, 17.79], [2.07, 0.75, 18.15], [6.19, 4.58, 18.48], [2.06, 3.17, 18.84], [4.14, 1.75, 19.2], [6.21, 0.33, 19.55], [4.12, 4.16, 19.84], [6.2, 2.75, 20.27], [2.09, 1.36, 20.6], [6.21, 5.17, 20.89], [2.03, 3.77, 21.34], [4.14, 2.35, 21.65], [6.24, 0.91, 22.01], [4.13, 4.72, 22.18], [6.19, 9.95, 2.21], [8.31, 6.15, 2.39], [6.21, 7.59, 2.75], [4.1, 9.01, 3.06], [8.27, 10.39, 3.51], [4.15, 6.58, 3.79], [8.26, 7.97, 4.13], [6.18, 9.38, 4.56], [8.27, 5.54, 4.86], [6.21, 6.96, 5.2], [4.12, 8.36, 5.55], [8.26, 9.77, 5.92], [4.14, 5.94, 6.25], [8.27, 7.35, 6.62], [6.19, 8.75, 6.97], [4.13, 10.17, 7.3], [6.22, 6.35, 7.63], [4.14, 7.73, 8.03], [8.25, 9.13, 8.37], [4.11, 5.32, 8.68], [8.29, 6.75, 9.16], [6.17, 8.15, 9.46], [4.04, 9.5, 9.74], [6.18, 5.76, 9.96], [4.17, 7.14, 10.65], [8.21, 8.54, 10.88], [6.11, 10.05, 11.02], [8.26, 10.61, 12.17], [4.08, 9.07, 12.2], [6.2, 7.75, 12.21], [8.48, 6.4, 12.23], [6.18, 10.05, 13.39], [8.22, 8.57, 13.53], [4.18, 7.22, 13.82], [6.2, 5.86, 14.41], [4.09, 9.66, 14.63], [6.18, 8.22, 14.98], [8.29, 6.82, 15.28], [4.12, 5.41, 15.73], [8.24, 9.23, 16.01], [4.13, 7.83, 16.36], [6.21, 6.42, 16.78], [4.12, 10.25, 17.09], [6.18, 8.84, 17.42], [8.27, 7.42, 17.78], [4.14, 6.01, 18.15], [8.26, 9.84, 18.47], [4.12, 8.42, 18.84], [6.21, 7.01, 19.19], [8.27, 5.6, 19.55], [6.18, 9.42, 19.84], [8.26, 8.02, 20.27], [4.15, 6.62, 20.6], [8.28, 10.43, 20.88], [4.1, 9.04, 21.34], [6.2, 7.61, 21.65], [8.31, 6.18, 22.01], [6.2, 9.98, 22.18], [8.25, 15.22, 2.2], [10.37, 11.41, 2.38], [8.27, 12.85, 2.74], [6.16, 14.27, 3.06], [10.34, 15.66, 3.5], [6.21, 11.85, 3.79], [10.32, 13.23, 4.12], [8.24, 14.64, 4.54], [10.34, 10.81, 4.85], [8.27, 12.23, 5.19], [6.18, 13.64, 5.55], [10.32, 15.04, 5.9], [6.2, 11.22, 6.24], [10.34, 12.61, 6.6], [8.25, 14.04, 6.95], [6.17, 15.45, 7.32], [8.28, 11.62, 7.6], [6.21, 13.02, 8.04], [10.31, 14.4, 8.33], [6.2, 10.58, 8.63], [10.39, 12.0, 9.12], [8.3, 13.43, 9.39], [6.12, 14.85, 9.78], [8.29, 11.02, 9.92], [6.48, 12.52, 10.65], [10.28, 13.74, 10.88], [8.16, 15.24, 11.02], [10.23, 15.82, 12.16], [6.17, 14.42, 12.25], [8.3, 13.02, 12.34], [10.56, 11.63, 12.3], [8.19, 15.36, 13.39], [10.3, 13.84, 13.56], [6.25, 12.51, 13.87], [8.27, 11.14, 14.4], [6.14, 14.93, 14.65], [8.26, 13.51, 14.98], [10.36, 12.08, 15.28], [6.18, 10.68, 15.73], [10.31, 14.5, 16.03], [6.2, 13.1, 16.38], [8.28, 11.69, 16.77], [6.19, 15.53, 17.09], [8.25, 14.1, 17.43], [10.33, 12.68, 17.78], [6.2, 11.28, 18.15], [10.32, 15.1, 18.48], [6.19, 13.69, 18.85], [8.27, 12.28, 19.19], [10.34, 10.86, 19.54], [8.25, 14.69, 19.84], [10.32, 13.28, 20.27], [6.21, 11.88, 20.6], [10.34, 15.69, 20.89], [6.16, 14.3, 21.34], [8.27, 12.88, 21.65], [10.37, 11.44, 22.01], [8.26, 15.24, 22.19], [6.77, 1.28, 10.97]], "top_of_the_easiest_route_A": [[6.18, 1.46, 0.0], [4.1, 2.84, 0.0], [1.8, 4.2, 0.0], [1.98, 0.0, 0.0], [4.14, 0.5, 1.17], [2.09, 2.03, 1.32], [6.15, 3.35, 1.59], [6.15, 3.35, 22.8], [2.09, 2.03, 23.08], [4.14, 0.5, 23.23], [8.25, 6.72, 0.0], [6.16, 8.1, 0.0], [3.86, 9.46, 0.0], [4.05, 5.27, 0.0], [6.21, 5.77, 1.17], [4.15, 7.3, 1.32], [8.21, 8.61, 1.59], [8.21, 8.61, 22.8], [4.15, 7.3, 23.08], [6.21, 5.77, 23.23], [10.31, 11.99, 0.0], [8.23, 13.37, 0.0], [5.92, 14.73, 0.0], [6.11, 10.53, 0.0], [8.27, 11.03, 1.17], [6.22, 12.56, 1.32], [10.28, 13.88, 1.59], [10.28, 13.88, 22.8], [6.22, 12.56, 23.08], [8.27, 11.03, 23.23], [4.14, 4.72, 2.21], [6.25, 0.91, 2.39], [4.15, 2.35, 2.74], [2.04, 3.77, 3.05], [6.23, 5.16, 3.51], [2.1, 1.35, 3.79], [6.22, 2.74, 4.12], [4.15, 4.15, 4.55], [6.24, 0.32, 4.86], [4.17, 1.74, 5.19], [2.09, 3.16, 5.54], [6.23, 4.57, 5.91], [2.1, 0.73, 6.23], [6.24, 2.15, 6.61], [4.17, 3.56, 6.95], [2.11, 4.97, 7.31], [4.19, 1.14, 7.61], [2.11, 2.56, 7.99], [6.24, 3.97, 8.36], [2.11, 0.13, 8.64], [6.28, 1.53, 9.11], [4.18, 2.96, 9.37], [2.08, 4.38, 9.78], [4.18, 0.57, 9.96], [2.13, 1.94, 10.44], [6.28, 3.31, 10.79], [4.17, 4.8, 11.0], [6.27, 5.24, 12.24], [2.08, 3.76, 12.18], [4.29, 2.49, 11.85], [6.6, 1.09, 12.0], [4.1, 4.68, 13.36], [6.16, 3.18, 13.5], [1.82, 1.92, 13.96], [4.11, 0.42, 14.52], [1.97, 4.35, 14.58], [4.08, 2.89, 15.01], [6.2, 1.47, 15.29], [1.98, 0.08, 15.75], [6.15, 3.88, 16.0], [2.02, 2.52, 16.39], [4.11, 1.1, 16.81], [2.02, 4.93, 17.08], [4.09, 3.52, 17.44], [6.18, 2.1, 17.78], [2.03, 0.7, 18.16], [6.16, 4.51, 18.48], [2.03, 3.12, 18.85], [4.12, 1.7, 19.2], [6.19, 0.29, 19.53], [4.1, 4.12, 19.85], [6.18, 2.71, 20.27], [2.07, 1.32, 20.61], [6.19, 5.14, 20.89], [2.02, 3.75, 21.34], [4.14, 2.33, 21.65], [6.24, 0.89, 22.01], [4.12, 4.69, 22.19], [6.21, 9.98, 2.21], [8.32, 6.17, 2.38], [6.22, 7.61, 2.74], [4.11, 9.03, 3.06], [8.3, 10.42, 3.51], [4.17, 6.62, 3.79], [8.28, 8.01, 4.12], [6.21, 9.41, 4.56], [8.3, 5.58, 4.84], [6.24, 7.0, 5.2], [4.15, 8.42, 5.56], [8.29, 9.82, 5.92], [4.17, 6.0, 6.24], [8.3, 7.41, 6.6], [6.23, 8.82, 6.97], [4.17, 10.24, 7.33], [6.25, 6.41, 7.62], [4.18, 7.82, 8.04], [8.29, 9.22, 8.37], [4.18, 5.4, 8.65], [8.33, 6.8, 9.07], [6.22, 8.22, 9.42], [4.13, 9.66, 9.82], [6.28, 5.85, 10.01], [4.23, 7.18, 10.53], [8.28, 8.54, 10.83], [6.26, 10.04, 11.02], [8.38, 10.51, 12.23], [4.23, 9.0, 12.19], [6.26, 7.65, 12.11], [8.47, 6.28, 11.83], [6.16, 10.02, 13.36], [8.14, 8.47, 13.49], [4.15, 7.11, 13.77], [6.14, 5.78, 14.45], [4.06, 9.56, 14.59], [6.13, 8.16, 14.95], [8.18, 6.76, 15.37], [4.06, 5.33, 15.71], [8.2, 9.17, 16.0], [4.1, 7.74, 16.34], [6.15, 6.36, 16.79], [4.09, 10.19, 17.06], [6.15, 8.78, 17.41], [8.23, 7.37, 17.81], [4.1, 5.95, 18.15], [8.23, 9.79, 18.46], [4.1, 8.38, 18.83], [6.18, 6.97, 19.2], [8.24, 5.55, 19.55], [6.16, 9.38, 19.83], [8.24, 7.98, 20.28], [4.13, 6.59, 20.6], [8.26, 10.4, 20.89], [4.08, 9.01, 21.32], [6.2, 7.59, 21.65], [8.3, 6.15, 22.02], [6.18, 9.95, 22.19], [8.27, 15.24, 2.21], [10.38, 11.44, 2.39], [8.28, 12.87, 2.74], [6.17, 14.29, 3.06], [10.36, 15.69, 3.51], [6.23, 11.88, 3.8], [10.34, 13.27, 4.13], [8.27, 14.67, 4.55], [10.37, 10.85, 4.85], [8.3, 12.26, 5.2], [6.22, 13.68, 5.55], [10.36, 15.08, 5.92], [6.23, 11.26, 6.25], [10.37, 12.67, 6.61], [8.29, 14.08, 6.96], [6.23, 15.5, 7.3], [8.32, 11.66, 7.62], [6.24, 13.08, 8.03], [10.36, 14.47, 8.38], [6.24, 10.66, 8.67], [10.42, 12.04, 9.09], [8.32, 13.45, 9.39], [6.24, 14.93, 9.77], [8.34, 11.1, 10.0], [6.33, 12.47, 10.52], [10.35, 13.74, 10.85], [8.33, 15.26, 10.99], [10.64, 15.7, 12.19], [6.23, 14.32, 12.19], [8.31, 12.94, 12.17], [10.62, 11.55, 12.06], [8.21, 15.26, 13.34], [10.3, 13.69, 13.5], [6.21, 12.43, 13.79], [8.21, 11.08, 14.43], [6.12, 14.89, 14.59], [8.23, 13.45, 14.94], [10.32, 12.0, 15.29], [6.14, 10.61, 15.71], [10.28, 14.39, 16.05], [6.17, 13.04, 16.34], [8.24, 11.63, 16.77], [6.13, 15.45, 17.09], [8.22, 14.04, 17.43], [10.3, 12.62, 17.79], [6.17, 11.22, 18.13], [10.29, 15.04, 18.49], [6.16, 13.64, 18.84], [8.24, 12.23, 19.19], [10.31, 10.82, 19.55], [8.22, 14.64, 19.84], [10.31, 13.24, 20.27], [6.2, 11.85, 20.6], [10.32, 15.66, 20.89], [6.15, 14.27, 21.33], [8.26, 12.85, 21.64], [10.37, 11.42, 22.01], [8.25, 15.21, 22.19], [1.24, 11.78, 12.96]]}, "run_times": ["search for forms and paths on the learned potential PET-MAD, 15 runs (108 to 205 atoms): 2 to 492 s each on 8 vCPUs (AMD EPYC, Intel Xeon).", "search for forms and paths on the learned potential PET-MAD, 2 runs (204 to 205 atoms): 2 to 4,840 s each on 16 vCPUs (AMD EPYC, Intel Xeon).", "force constants on the learned potential PET-MAD, from which DFT's optimiser starts, 18 runs (204 to 205 atoms): 60 to 155 s each on 8 vCPUs (AMD EPYC, Intel Xeon).", "r²SCAN relaxations of forms, paths and saddles in the DFT code, 9 runs (204 to 205 atoms): 289 to 1,505 s each on 16 vCPUs (AMD EPYC 9755, Intel Xeon, Intel Xeon 6975P-C).", "r²SCAN relaxations of forms, paths and saddles in the DFT code, 16 runs (204 to 205 atoms): 11 to 50 s each on one H100.", "r²SCAN single point, with a search for lower electronic states, in the DFT code, 22 runs (108 to 205 atoms): 37 to 88 s each on one H100.", "PBEsol stresses of the perfect crystal, for its lattice, in the DFT code (1 atoms): 4 s on 16 vCPUs (AMD EPYC).", "PBEsol single point, with a search for lower electronic states, in the DFT code, 10 runs (108 to 205 atoms): 23 to 49 s each on one H100.", "RPBE stresses of the perfect crystal, for its lattice, in the DFT code (1 atoms): 5 s on 16 vCPUs (AMD EPYC).", "RPBE single point, with a search for lower electronic states, in the DFT code, 10 runs (108 to 205 atoms): 26 to 59 s each on one H100.", "r²SCAN relaxations of forms, paths and saddles in the DFT code, 4 runs (108 to 109 atoms): 211 to 590 s each on 8 vCPUs (AMD EPYC, Intel Xeon).", "r²SCAN single point, with a search for lower electronic states, in the DFT code (108 atoms): 441 s on 16 vCPUs (AMD EPYC).", "PBEsol single point, with a search for lower electronic states, in the DFT code (108 atoms): 281 s on 16 vCPUs (AMD EPYC).", "RPBE single point, with a search for lower electronic states, in the DFT code (108 atoms): 298 s on 16 vCPUs (AMD EPYC)."]}